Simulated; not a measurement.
{"formula": "Mn4GeAs3", "space_group": "Pmm2", "property": "magnetic ground state among collinear orders", "method": {"name": "r²SCAN", "program": "dft", "known_error": "On metals of V to Ni other than oxides and halides in our tests, it told rightly whether a magnet has a net moment or is an antiferromagnet in 82 of 96, made strong magnets' net moments 14% too large on average, and gave moments to 13 of 22 that have no magnetic order. Its competing phases and elements may have used any of our builds. Put on one zero, their energies agreed within 0.13 meV per atom in nine of ten, but about one magnetic run in fifty ended in another state."}, "notes": ["The moments are spins alone, and a site's is that within a sphere whose radius is about 0.4 of its atom's shortest bond.", "A label such as Mn1 counts that element's sites, in the structure's order.", "The polarisation is averaged over about 0.1 eV.", "Moments that are too large can reverse the polarisation's sign, as they do in iron.", "In our tests r²SCAN made most magnetic metals' net moments too large, a few by over half. A weak moment can be several times too large, and even a large one may not be real.", "r²SCAN's large moments on Mn made several metals' volumes over 5% too large in our tests."], "caution": "Some of these results are doubtful; see the notes after them.", "structure": {"cell": {"a": 3.723, "b": 5.7, "c": 6.435}, "sites": [["Mn", "2g", 0, 0.2502, 0], ["Mn", "2h", 0.5, 0.2479, 0.5007], ["Ge", "1a", 0, 0, 0.3335], ["As", "1b", 0, 0.5, 0.6641], ["As", "1c", 0.5, 0, 0.8345], ["As", "1d", 0.5, 0.5, 0.1695]], "relaxed_in": "r²SCAN", "starting_structure": "a guess, made by putting other elements into another crystal's structure, and relaxing or resizing it with learned potentials"}, "values": {"magnetic_order": "ferromagnetic", "kind_of_order_is_decided_in_this_method": true, "net_moment_μB_per_formula_unit": 13.96, "magnetisation_T": 1.19, "site_moments_μB": {"Mn1": 3.65, "Mn2": 3.59, "Ge": -0.25, "As1": -0.16, "As2": -0.18, "As3": -0.17}, "spin_polarisation_at_fermi_level_percent": 11, "list_of_orders": [{"order": "parallel spins", "energy_meV_per_magnetic_atom": 0}, {"order": "spins opposed in none of the Mn2–Mn2 pairs at 2.83 Å, half of the Mn1–Mn1 pairs at 2.85 Å, none of the Mn1–Mn2 pairs at 3.72 Å and none of the other Mn1–Mn2 pairs at 4.68 Å", "energy_meV_per_magnetic_atom": 34}, {"order": "spins opposed in none of the Mn2–Mn2 pairs at 2.83 Å, half of the Mn1–Mn1 pairs at 2.85 Å, half of the Mn1–Mn2 pairs at 3.72 Å and none of the other Mn1–Mn2 pairs at 4.68 Å", "energy_meV_per_magnetic_atom": 58}, {"order": "spins opposed in all of the Mn2–Mn2 pairs at 2.83 Å, half of the Mn1–Mn1 pairs at 2.85 Å, half of the Mn1–Mn2 pairs at 3.72 Å and all of the other Mn1–Mn2 pairs at 4.68 Å", "energy_meV_per_magnetic_atom": 95}]}, "ground_state": {"method": "r²SCAN", "program": "dft", "energy_above_hull_meV_per_atom": 12}, "notes_on_the_results": {"notes": ["By their coarse meshes of k-points, the list's energies can be several meV off.", "This is the lowest state found from 32 collinear starts. The list's distances and energies, per Mn, are from rougher runs with fewer k-points, on the structure relaxed from parallel spins. With the two compared states relaxed and with the full k-points, the best other state lies 21 meV per Mn higher. The best other state turns over less often than the simplest orders do, as with two layers up and two down, or unevenly, as with one spin in four. Against parallel spins, the lowest of the simplest lies at +95 meV per Mn with the full k-points. The list leaves out further states, from +65 up."]}}